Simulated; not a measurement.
{"property": "binding of a point defect to a dislocation", "host": "Mo", "host_structure": "bcc", "dislocation": "1/2⟨111⟩ screw dislocation", "burgers_vector": "1/2⟨111⟩, 2.71 Å long", "line": "⟨111⟩", "defect": "Rh in place of Mo", "series": ["Substitutes for Mo, and its vacancy, at the 1/2⟨111⟩ screw dislocation in Mo, by defect", "Rh in place of Mo at the dislocations of Mo, by dislocation", "Substitutional Rh at the 1/2⟨111⟩ screw dislocation in bcc elements, by host"], "definition": "The defect's energy in the perfect crystal less that at its best place found at the core, each over the same cell without it, so that a positive value means attraction. The defect is defined by the atoms added and removed, and may take any shape.", "cell": "A periodic cell of 693 atoms, 8.1 Å long along the line, has two straight dislocations of opposite sign. Each lies 24 Å from the nearest other, and the cell was strained to cancel its mean normal stresses across the line, which leaves shear stresses of up to 0.2 GPa. One dislocation takes the defect.", "method": "Plane-wave PAW DFT in our DFT code, at 0 K, with no vibrations or spin–orbit coupling. Every run has a cutoff of 330 eV (the middle of its fade, and below the program's default for many elements) and Gaussian smearing of 0.25 eV. PBEsol relaxed the structures, at its own lattice. The values in r²SCAN and RPBE are single points on those, scaled to each one's own volume. Each supercell's energy follows our DFT code's search for lower electronic states, magnetic ones included. The reference is a perfect supercell of 216 atoms with the same length along the line. Forces are under 0.02 eV/Å, with the atoms over 11 Å across the line from the defect held, on a 1×1×2 k-mesh that is shifted by a quarter step. Half-shifted meshes of 2×2×6 and 3×3×8 in the two cells, run from the same moments with no new search, change PBEsol's binding by -0.05 eV, which is added to each method's value. They also decide between places within 0.08 eV.", "search": "At the core the learned potential PET-MAD made 23 relaxations, from unlike sites and from random leaps. DFT relaxed 5 structures: the lowest of those and some sites picked for their strain or bonding. The perfect crystal was searched likewise, with 1 in DFT.", "known_errors": "This kind of calculation narrowly missed its check against measurements. r²SCAN gave 9 of 13 bindings within a factor of 1.5 (median error 18%), while H in Al, N in Fe, O in Ta and Ag in Al were 36 to 70% too weak. Differences between like cases had 13 of 16 signs right, but a median error of 53%, where 50% was allowed. That covers only the hosts Al, Fe, Ni, Cu, Ag, Ta and W. In a test with embedded-atom potentials, this cell bound a vacancy 0% more strongly in W and 6% more strongly in Fe than a cell over twice as wide. In 5 DFT repeats, a line at least half as long again changed the binding by 0.015 eV (3%) on average. In 11 random cases, a search twice as wide and from another seed changed none by over 0.03 eV (3%). On nine bindings in Al, Cu, Mo and W, eight of them in smaller cells, r²SCAN in VASP differed by 0.012 eV (2%) on average, and by at most 0.035 eV (9%). On 27 in Al, Nb and Ta it differed by 0.029 eV (4%) on average, and most for Fe, whose moments differed too: by 0.12 eV (14%) in Ta, and by 0.23 eV in Nb, where our DFT code found no binding. In 58 tests of r²SCAN, PBEsol and RPBE on small cells, these settings gave forces within 0.5% of those at 600 eV with the default cores.", "binding_energy_eV": {"PBEsol": 0.88, "r²SCAN": 0.86, "RPBE": 0.83}, "agreement": "All find attraction. They span 0.05 eV, or 6% of their mean size.", "by_place": {"about": "PBEsol's binding at each unlike place that it relaxed, on the relaxations' mesh, plus the finer meshes' change of the best place's binding. So the other rows can be 0.1 eV off.", "columns": ["x from the core's middle (Å)", "y", "the clean site's volume (% over the crystal's)", "nearest atoms", "binding (eV)"], "rows": [[0.0, 1.6, 3.3, "12 Mo at 2.65–3.29 Å", 0.88], [0.0, -3.1, 1.6, "12 Mo at 2.62–3.14 Å", 0.66], [0.0, 10.4, -0.2, "14 Mo at 2.70–3.18 Å", 0.07], [-12.9, -11.8, 0.1, "14 Mo at 2.74–3.10 Å", -0.01, "between the dislocations"]]}, "structures_in_PBEsol": {"about": "Of the main states. Atoms are given in Å from the guest, with z along the line, and at the core y normal to {110}. The crystal's nearest neighbours are 2.71 Å apart. A Löwdin charge depends on its basis, and suits only a comparison of the two places.", "clean_core": {"atoms_unlike_the_crystal's_by_common_neighbour_analysis_in_2.71_ang_of_line": {"other": 3}}, "at_the_core": {"ang_from_the_core's_middle": 1.6, "clean_site's_Voronoi_volume_percent_over_the_crystal's": 3.3, "nearest_atoms": "12 Mo at 2.65–3.29 Å", "ang_off_its_site": 0.09, "host_atoms_that_moved_over_0.3_bonds": 0, "Lowdin_charge_e": 0.14, "moment_added_to_the_cell_muB": 0.0, "atoms": ["Rh 0.00 0.00 0.00", "Mo -2.61 -0.09 -0.42", "Mo 2.63 -0.10 0.29", "Mo -1.31 2.13 1.07", "Mo -0.05 -0.07 2.72", "Mo 0.05 -0.08 -2.73", "Mo 1.31 -2.26 0.84", "Mo 1.33 2.12 -1.16", "Mo -1.28 -2.26 -0.95", "Mo 1.27 2.11 1.56", "Mo -1.25 2.12 -1.65", "Mo -1.30 -2.33 1.77", "Mo 1.33 -2.34 -1.89", "Mo -2.63 -0.10 2.28", "Mo 2.66 -0.11 -2.42", "Mo 2.59 -0.09 3.02", "Mo -2.56 -0.09 -3.15"]}, "in_the_perfect_crystal": {"nearest_atoms": "14 Mo at 2.74–3.09 Å", "ang_off_its_site": 0.0, "host_atoms_that_moved_over_0.3_bonds": 0, "Lowdin_charge_e": 0.17, "moment_added_to_the_cell_muB": 0.0, "atoms": ["Rh 0.00 0.00 0.00", "Mo 0.00 0.00 2.74", "Mo 0.00 0.00 -2.74", "Mo 2.59 0.00 0.91", "Mo -2.59 0.00 -0.91", "Mo 1.30 2.24 -0.91", "Mo -1.30 -2.24 0.91", "Mo -1.30 2.24 0.91", "Mo 1.30 -2.24 -0.92", "Mo 1.26 2.18 1.78", "Mo -1.26 2.18 -1.78", "Mo 1.26 -2.18 1.78", "Mo -1.26 -2.18 -1.78", "Mo -2.52 0.00 1.78", "Mo 2.52 0.00 -1.79"]}}, "run_times": ["PBEsol relaxation of the host alone in the dipole's cell, with a search for lower electronic states, in our DFT code (693 atoms): 229 s on one H100.", "a search of a defect's sites and shapes, with the learned potential PET-MAD, 2 runs (216 to 693 atoms): 70 to 111 s each on 16 vCPUs (AMD EPYC).", "PBEsol relaxation of the defect in the dipole's cell, with a search for lower electronic states, in our DFT code, 5 runs (693 atoms): 218 to 244 s each on one H100.", "PBEsol single point of the host alone in the dipole's cell, on a finer mesh, in our DFT code (693 atoms): 78 s on one H200.", "PBEsol single point of the defect in the dipole's cell, on a finer mesh, in our DFT code (693 atoms): 118 s on one H100.", "r²SCAN single point of the defect in the dipole's cell, with a search for lower electronic states, in our DFT code (693 atoms): 333 s on one H200.", "r²SCAN single point of the host alone in the dipole's cell, with a search for lower electronic states, in our DFT code (693 atoms): 332 s on one H200.", "RPBE single point of the defect in the dipole's cell, with a search for lower electronic states, in our DFT code (693 atoms): 199 s on one H100.", "RPBE single point of the host alone in the dipole's cell, with a search for lower electronic states, in our DFT code (693 atoms): 180 s on one H200.", "PBEsol relaxation of the host alone in the perfect supercell, with a search for lower electronic states, in our DFT code (216 atoms): 694 s on 16 vCPUs (AMD EPYC).", "PBEsol relaxation of the defect in the perfect supercell, with a search for lower electronic states, in our DFT code (216 atoms): 1,252 s on 16 vCPUs (AMD EPYC).", "PBEsol single point of the host alone in the perfect supercell, on a finer mesh, in our DFT code (216 atoms): 24 s on one H100.", "PBEsol single point of the defect in the perfect supercell, on a finer mesh, in our DFT code (216 atoms): 26 s on one H100.", "r²SCAN single point of the defect in the perfect supercell, with a search for lower electronic states, in our DFT code (216 atoms): 2,314 s on 16 vCPUs (AMD EPYC).", "r²SCAN single point of the host alone in the perfect supercell, with a search for lower electronic states, in our DFT code (216 atoms): 1,395 s on 16 vCPUs (AMD EPYC).", "RPBE single point of the defect in the perfect supercell, with a search for lower electronic states, in our DFT code (216 atoms): 1,198 s on 16 vCPUs (AMD EPYC).", "RPBE single point of the host alone in the perfect supercell, with a search for lower electronic states, in our DFT code (216 atoms): 748 s on 16 vCPUs (AMD EPYC)."]}